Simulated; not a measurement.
{"property": "local vibrational modes of a defect", "host": "α-quartz SiO₂", "formula": "SiO2", "defect": "C on a site of O paired with Ge on a site of Si", "symbol": "C_O–Ge_Si", "charge": "0", "space_group_of_the_host": "P3_221", "series": ["Local modes of C on a site of O paired with another defect, in α-quartz SiO₂", "Local modes of C_O–Ge_Si in α-quartz SiO₂, by charge", "Local modes of C_O–Ge_Si(0) across hosts"], "method": "Every value is calculated by DFT, and not measured, in the plane-wave PAW program VASP 6.6.1, and is in the meta-GGA r²SCAN unless it's under another method's name. The cell has 72 sites, on the lattice of r²SCAN in our DFT code, with one mean-value k-point, a cutoff of 500 eV and the PAW files C_GW_new, Ge_d, O_GW_new and Si. Each run began with a rough one in PBEsol. The form and spin that it starts from were the lowest at this charge in HSE06, in a search of many sites, shapes and spins in our DFT code, on an earlier build, in which this charge is stable for some Fermi levels. That leaves out states whose carrier spreads into the host's bands. Such a search misses a lower form in about 4% of cases. r²SCAN relaxed that start, and moved the light atom (C#1) by ±0.02 Å along three axes. The other force constants began as the perfect supercell's in r²SCAN, with guessed springs for new bonds. Those that a local mode needs were then calculated, by further moves along it, until at least 95% of it lay along calculated moves. That analysis is by our own code. To compare methods, the screened hybrid HSE06 and the GGAs PBEsol and RPBE were each set to relax the defect in that cell, and to move it there along the highest of those modes, up to three (only the highest of a degenerate set), allowing for a small change in their shape. All keep that one lattice. Each method's own would change its values. There is no dispersion term, spin–orbit coupling, temperature or zero-point expansion of the lattice.", "lab_check": "For modes of heavier atoms, r²SCAN passed a check against 45 measured lines in semiconductors, with none in an oxide. It found no mode for one. Its harmonic values of the rest were 2.0% off on average and 9% at worst, and its changes between defects in one host were 8% off, with the right sign in 269 of the 270 that were over 3%. HSE06 was about 2% off, and PBEsol and RPBE 3 to 4% too low. Over both H and heavier atoms, 45 isotope shifts were 4.6% off. Most of the measured lines were read in abstracts, reviews and tables, and no mode in a gap of the host's bands was among them.", "known_error": "In 95 defects in oxides, nitrides and other crystals with wide gaps, a cell of about twice this size changed local modes by 0.5% on average and 2.6% at most, but for one that relaxed otherwise. A 2×2×2 k-mesh changed those of about 120 defects by 0.2% on average and 3% at most. Harder PAW files at 950 eV changed 115 defects' modes by 0.5% on average and 7% at most. Moving every atom changed three defects' by at most 0.2%. A mode near a band's edge can count as local in one cell and not in another, and one can be missed if it's weakly localised, above all in a gap, or if it lies mostly on a displaced neighbour. Under 1,000 cm⁻¹ HSE06's values, which come from its forces, are now and then rough. ", "definitions": "A local mode here lies outside the perfect crystal's phonon bands (over 1% above their top, or in a gap and 2.5% clear of them), and has at least 30% of its kinetic energy on the light atoms and their neighbours. The defect's other atoms may have modes of their own, which are given apart, and only where they were calculated and lie over 2% above the bands. The point group is that of the atoms within about 3 Å of the defect, to 0.05 Å. Modes that it makes degenerate are given as one, at their mean, since the cell's shape and its k-points can split them, and can lower the point group too. Wavenumbers are harmonic unless they're called anharmonic, and are for each element's commonest isotope. Whether a mode shows in infrared absorption or Raman scattering isn't calculated. A light atom's force constants and own wavenumbers are with every other atom held, along its three principal axes, and aren't lines of a spectrum. Its quartiles are those of the wavenumbers among which its kinetic energy along that axis is shared once all atoms move. Inside the host's bands these are rough, since they rest mostly on the perfect crystal's force constants, and are no sharp lines. A small v is a vacancy.", "structure_in_r²SCAN": {"shape": "One Ge lies on a 4-fold site of Si, with 3 O at 1.75 Å and 1 C at 1.86 Å. One C lies on a 2-fold site of O, with 1 Si at 1.80 Å and 1 Ge at 1.86 Å. Those two atoms are 1.86 Å apart.", "point_group": "C1", "atoms_Å": {"C#1": "0.000 0.000 0.000", "Si#2": "1.098 -1.259 -0.666", "Ge#3": "-0.009 1.273 1.355", "O#4": "1.604 1.544 1.968"}, "largest_force_left_eV/Å": 0.004}, "electrons_in_r²SCAN": {"net_spin_μB": 2, "moments_in_the_atoms'_spheres_μB": {"C#1": 0.98}, "least_gap_within_one_spin_at_the_k_point_eV": 3.89, "energies_of_other_net_spins_above_it_unrelaxed_eV": {"0 μB, with every electron paired (opposed spins weren't tried, and may lie lower)": 1.48, "4 μB": 6.84}}, "top_of_the_host's_phonon_bands_in_r²SCAN": "1226 cm⁻¹, from the force constants of a perfect cell of 144 sites. Those lack the long-range field of the longest longitudinal optical waves, which may lie higher, or in a gap. Without that field a gap among the optical bands can also close, and a mode in it then isn't listed.", "local_modes": [{"r²SCAN_wavenumber_cm⁻¹": 1029, "degeneracy": 1, "lies": "in the gap between the host's phonon bands, from 861 to 1062 cm⁻¹", "motion": "C#1 moves to and fro between Si#2 and Ge#3, lengthening one distance as it shortens the other: an asymmetric stretch.", "shares_of_its_kinetic_energy": {"C#1": 0.68, "Si#2": 0.12, "O#4": 0.07, "Ge#3": 0.03}, "moves_for_a_longest_of_1": {"C#1": "-0.37 0.74 0.56", "Si#2": "0.15 -0.20 -0.10", "Ge#3": "-0.01 -0.05 -0.06", "O#4": "0.21 -0.05 0.16"}, "changes_of_bonds_with_those_moves": {"C#1–Si#2": 1.22, "C#1–Ge#3": -1.0}, "direction_of_C#1's_move": "56° from the c axis", "isotopes_in_r²SCAN": [{"change": "¹³C in place of ¹²C at C#1", "wavenumber_cm⁻¹": 1000, "shift_cm⁻¹": -28.4}], "by_method_cm⁻¹": {"r²SCAN": 1029, "HSE06": 1046, "PBEsol": 1010, "RPBE": 1006}, "methods'_range_as_%_of_their_mean": 3.9}], "light_atoms_in_r²SCAN": [{"atom": "C#1", "neighbours_Å": {"Si#2": 1.799, "Ge#3": 1.859}, "angle_between_them_°": 139, "principal_axes": [{"axis": "-0.34 0.74 0.58", "force_constant_eV/Å²": 41.2, "own_wavenumber_cm⁻¹": 967, "quartiles_cm⁻¹": [1030, 1030, 1030]}, {"axis": "0.84 -0.03 0.54", "force_constant_eV/Å²": 9.08, "own_wavenumber_cm⁻¹": 454, "quartiles_cm⁻¹": [360, 440, 530]}, {"axis": "-0.41 -0.67 0.61", "force_constant_eV/Å²": 3.57, "own_wavenumber_cm⁻¹": 284, "quartiles_cm⁻¹": [210, 260, 340]}]}], "bonds_by_method_Å": {"C#1–Si#2": {"r²SCAN": 1.799, "HSE06": 1.795, "PBEsol": 1.801, "RPBE": 1.801}}, "host_crystal": {"primitive_cell_Å": ["4.9192 0.0000 0.0000", "-2.4596 4.2602 0.0000", "0.0000 0.0000 5.4160"], "supercell_matrices": {"72 sites": [[-1, -2, -1], [1, 2, -1], [2, 0, -1]]}}, "run_times": ["r²SCAN relaxation, force constants and local modes, in VASP, in the small cell (72 atoms): 4,320 s on 16 vCPUs (AMD EPYC).", "HSE06 relaxation and displacements, in VASP, in the small cell (72 atoms): 1,876 s on 32 vCPUs (AMD EPYC).", "PBEsol relaxation and displacements, in VASP, in the small cell (72 atoms): 376 s on 16 vCPUs (AMD EPYC).", "RPBE relaxation and displacements, in VASP, in the small cell (72 atoms): 520 s on 16 vCPUs (AMD EPYC).", "r²SCAN single point at another spin, in VASP, in the small cell, 2 runs (72 atoms): 64 to 123 s each on 16 vCPUs (AMD EPYC)."]}